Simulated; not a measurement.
{"series": "Ordered monolayers: R–PO(OH)₂ → RPO₃* + H₂; bare Pt(111); 3.75 molecules per nm²", "what_changes": "the tail", "about": "These values are gathered from the members' own records, and the series may have further members that aren't given here. A pair of members is compared in the methods that have both. The methods disagree on it if two put it in opposite orders, each by more than any stated margin, and it's otherwise too close to tell if one is within that margin. Signs are counted likewise. A percentage is null where the mean size is within the margin. Agreement between methods doesn't show that they're right.", "quantities": [{"quantity": "the energy of the equation, per molecule, in eV", "methods_and_checks": ["Plane-wave PAW DFT in VASP 6.6.1, at 0 K with no vibrations. rev-vdW-DF2 relaxed the structures, and r²SCAN+rVV10, optB88-vdW and BEEF-vdW are single points on those. These calculations missed our marks against measured monolayers, as their changes of work function are off by 69 to 87%, mostly too negative, and their energies are unchecked. A second, harder search of 55 random layers found a packing over 0.1 eV lower for 3 of them, by up to 0.3 eV (16%). It moved their changes of work function, which depend strongly on the packing, by about 0.14 eV (12%) on average, and by up to 1.6 eV."], "members": [{"member": "R = butyl", "rev-vdW-DF2": -0.08, "r²SCAN+rVV10": -0.28, "optB88-vdW": -0.25, "BEEF-vdW": 0.45}, {"member": "R = phenyl", "rev-vdW-DF2": -0.14, "r²SCAN+rVV10": -0.35, "optB88-vdW": -0.31, "BEEF-vdW": 0.38}, {"member": "R = octyl", "rev-vdW-DF2": -0.39, "r²SCAN+rVV10": -0.59, "optB88-vdW": -0.7, "BEEF-vdW": 0.17}, {"member": "R = 1H,1H,2H,2H-perfluorodecyl", "rev-vdW-DF2": -0.44, "r²SCAN+rVV10": -0.93, "optB88-vdW": -1.03, "BEEF-vdW": -0.04}, {"member": "R = dodecyl", "rev-vdW-DF2": -0.73, "r²SCAN+rVV10": -0.93, "optB88-vdW": -1.18, "BEEF-vdW": -0.13}, {"member": "R = octadecyl", "rev-vdW-DF2": -1.26, "r²SCAN+rVV10": -1.46, "optB88-vdW": -1.92, "BEEF-vdW": -0.58}], "agreement": {"margin": 0.1, "all methods": {"on_each_member's_sign": {"agree": 2, "disagree": 3, "too_close_to_tell": 1}, "on_each_pair's_order": {"agree": 12, "disagree": 0, "too_close_to_tell": 3}}, "r²SCAN+rVV10 against rev-vdW-DF2": {"on_each_member's_sign": {"agree": 5, "disagree": 0, "too_close_to_tell": 1}, "on_each_pair's_order": {"agree": 12, "disagree": 0, "too_close_to_tell": 3}, "mean_difference": -0.25, "mean_absolute_difference_as_percent_of_the_mean_size": 49.3, "mean_absolute_difference_in_changes_between_members_as_percent_of_their_mean_size": 19.2}, "optB88-vdW against rev-vdW-DF2": {"on_each_member's_sign": {"agree": 5, "disagree": 0, "too_close_to_tell": 1}, "on_each_pair's_order": {"agree": 13, "disagree": 0, "too_close_to_tell": 2}, "mean_difference": -0.392, "mean_absolute_difference_as_percent_of_the_mean_size": 77.3, "mean_absolute_difference_in_changes_between_members_as_percent_of_their_mean_size": 49.9}, "BEEF-vdW against rev-vdW-DF2": {"on_each_member's_sign": {"agree": 2, "disagree": 2, "too_close_to_tell": 2}, "on_each_pair's_order": {"agree": 12, "disagree": 0, "too_close_to_tell": 3}, "mean_difference": 0.548, "mean_absolute_difference_as_percent_of_the_mean_size": 108.2, "mean_absolute_difference_in_changes_between_members_as_percent_of_their_mean_size": 21.6}}}, {"quantity": "the change of work function, in eV", "methods_and_checks": ["Plane-wave PAW DFT in VASP 6.6.1, at 0 K with no vibrations. rev-vdW-DF2 relaxed the structures, and r²SCAN+rVV10, optB88-vdW and BEEF-vdW are single points on those. These calculations missed our marks against measured monolayers, as their changes of work function are off by 69 to 87%, mostly too negative, and their energies are unchecked. A second, harder search of 55 random layers found a packing over 0.1 eV lower for 3 of them, by up to 0.3 eV (16%). It moved their changes of work function, which depend strongly on the packing, by about 0.14 eV (12%) on average, and by up to 1.6 eV."], "members": [{"member": "R = butyl", "rev-vdW-DF2": -1.43, "r²SCAN+rVV10": -1.33, "optB88-vdW": -1.37, "BEEF-vdW": -1.2}, {"member": "R = phenyl", "rev-vdW-DF2": -1.71, "r²SCAN+rVV10": -1.63, "optB88-vdW": -1.66, "BEEF-vdW": -1.48}, {"member": "R = octyl", "rev-vdW-DF2": -1.44, "r²SCAN+rVV10": -1.34, "optB88-vdW": -1.39, "BEEF-vdW": -1.21}, {"member": "R = 1H,1H,2H,2H-perfluorodecyl", "rev-vdW-DF2": 0.59, "r²SCAN+rVV10": 0.71, "optB88-vdW": 0.66, "BEEF-vdW": 0.85}, {"member": "R = dodecyl", "rev-vdW-DF2": -1.43, "r²SCAN+rVV10": -1.32, "optB88-vdW": -1.37, "BEEF-vdW": -1.2}, {"member": "R = octadecyl", "rev-vdW-DF2": -1.43, "r²SCAN+rVV10": -1.33, "optB88-vdW": -1.37, "BEEF-vdW": -1.21}], "agreement": {"margin": 0.3, "all methods": {"on_each_member's_sign": {"agree": 6, "disagree": 0}, "on_each_pair's_order": {"agree": 5, "disagree": 0, "too_close_to_tell": 10}}, "r²SCAN+rVV10 against rev-vdW-DF2": {"on_each_member's_sign": {"agree": 6, "disagree": 0}, "on_each_pair's_order": {"agree": 5, "disagree": 0, "too_close_to_tell": 10}, "mean_difference": 0.102, "mean_absolute_difference_as_percent_of_the_mean_size": 7.6, "mean_absolute_difference_in_changes_between_members_as_percent_of_their_mean_size": 2.0}, "optB88-vdW against rev-vdW-DF2": {"on_each_member's_sign": {"agree": 6, "disagree": 0}, "on_each_pair's_order": {"agree": 5, "disagree": 0, "too_close_to_tell": 10}, "mean_difference": 0.0583, "mean_absolute_difference_as_percent_of_the_mean_size": 4.4, "mean_absolute_difference_in_changes_between_members_as_percent_of_their_mean_size": 1.1}, "BEEF-vdW against rev-vdW-DF2": {"on_each_member's_sign": {"agree": 6, "disagree": 0}, "on_each_pair's_order": {"agree": 5, "disagree": 0, "too_close_to_tell": 10}, "mean_difference": 0.233, "mean_absolute_difference_as_percent_of_the_mean_size": 17.4, "mean_absolute_difference_in_changes_between_members_as_percent_of_their_mean_size": 1.7}}}]}